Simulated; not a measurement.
{"what": "One O atom of 5 eV hits a free monolayer of h-BN, along the normal, as an ion from a plasma would", "aimed_at": "a point 0.1 Å from the highest B atom", "series": "Other records change one of the energy, the projectile, the angle, the aim and the surface.", "method": "Born–Oppenheimer dynamics on r²SCAN forces from plane-wave PAW DFT in VASP, at a cutoff of 400 eV, with the PAW files B_GW, N_GW_new and O_GW_new, the Γ point, Gaussian smearing of 0.08 eV and no dipole correction. Our script moved the atoms by velocity Verlet, with a varying time step. The slab was relaxed in r²SCAN, to forces of 0.01 eV/Å, and starts at rest, with no thermal or zero-point motion. The O arrives as a neutral atom with 5 eV far from the surface, and stands for an ion that has been neutralised on its way in. It starts spin-polarised, and the total spin is free to change. A lower spin is tried as it nears an atom, and is taken once it's the lower state, with the difference going into the projectile's motion. Atoms over 8.1 Å to the side of the first contact have a weak friction, which takes up what would have spread sideways, unless the projectile has touched them or they're off their sites. Spin-polarised states are tried as atoms come loose. They're also tried every 70 steps while a bond is broken. From 34 fs on, up to 32 more trials come every four steps while a recoil of B, C, N, O, S, Se, Mo or W that has been torn from its bonds has no moment, or has come back with a high spin (when a lower one is tried), and up to 20 of them every ten steps while a bond is broken and there's no spin. A torn recoil counts as loose. If a trial's state is lower, and the atom or group that gains the moment is loose, that gets the difference back as motion, having been pulled back by too high a state. Otherwise the difference is lost. Whatever comes clear of the slab is taken out of the cell, and its energy is corrected for the rest of its way by calculating it and the slab apart. The run ends 60 fs after the last atom had 1 eV or was on its way out, or at a limit of time or steps. It goes on for up to 510 fs after the hardest collision while a halogen, or a projectile heavier than He, is driven in and most of the energy is potential, since it may then rebound. If a bond has changed, or the slab has gained or lost an atom, it's then relaxed with its back held, which is a sudden quench.", "surface": "The sheet has the bulk crystal's lattice, and hangs free. The cell is B₇₅N₇₅, over 406 Å², and 0.0 Å thick.", "known_errors": "This is one trajectory, and no yield or mean. The first collision changes smoothly with the aim and the energy, but what leaves and what damage stays can change wholly with a shift of a few tenths of an Å, as a real surface's vibrations would bring. The surface is undamaged, where one under a plasma is soon disordered. The electrons stay in their ground state, so an ion's neutralisation energy and any heating of the electrons are left out. A real atom needs spin–orbit coupling to change its total spin, and so may well keep it through a collision in which this one loses it. The usual cells' sizes and frictions were tested with the learned potential NEP89 and a ZBL repulsion, on 780 impacts of Ar at 25 to 75 eV on 13 surfaces, against cells of about 800 to 1,500 atoms, which for the amorphous ones were wider but no deeper. The projectile's fate was the same in 97%, and the energy that it kept differed by a mean 0.4% of the impact's. Where either cell lost an atom off its top, both lost as many in about 70%. The counts of broken bonds differed by 28% of their mean. The sheet has no substrate, which would stiffen it, and could catch or send back what passes through. This sort of impact hasn't been checked against measurements.", "depths": "Depths count down from the host's top, which is the highest atom of its own elements in the slab at rest, outside any loose molecule, and are negative above that. Bonds are judged by distance.", "first_atoms_near_the_line_of_flight_in_r²SCAN": [{"atom": "B", "depth_Å": 0.0, "off_the_line_by_Å": 0.1, "bonded_to": "3 N", "its_shortest_bond_Å": 1.44, "Bader_charge_e": 2.22}, {"atom": "N", "depth_Å": 0.0, "off_the_line_by_Å": 1.38, "bonded_to": "3 B", "its_shortest_bond_Å": 1.44, "Bader_charge_e": -2.21}, {"atom": "N", "depth_Å": 0.0, "off_the_line_by_Å": 1.41, "bonded_to": "3 B", "its_shortest_bond_Å": 1.44, "Bader_charge_e": -2.22}, {"atom": "N", "depth_Å": 0.0, "off_the_line_by_Å": 1.54, "bonded_to": "3 B", "its_shortest_bond_Å": 1.44, "Bader_charge_e": -2.22}], "outcome_in_r²SCAN": "The O is reflected, and keeps 0.68 eV (13.6% of its energy). Nothing else leaves within 144 fs. No bond is left broken or new.", "the_trajectory_in_r²SCAN": {"fs": 144, "steps": 75, "the_projectile's_greatest_depth_Å": -1.16, "its_closest_approaches_Å": {"B": 1.12, "N": 1.87}, "what_came_clear": [{"what": "O", "through": "the top", "clear_after_fs": 85, "kinetic_energy_far_away_eV": 0.68, "degrees_from_the_normal": 29, "turned_by_degrees": 151, "cost_of_the_rest_of_its_way_when_taken_out_eV": 0.05}], "greatest_kinetic_energy_of_one_of_the_slab's_atoms_eV": {"B": {"in_the_trajectory": 2.07, "from_a_head-on_collision_of_two_free_atoms": 4.81}, "N": {"in_the_trajectory": 0.66, "from_a_head-on_collision_of_two_free_atoms": 4.98}}, "where_the_energy_is_at_the_end_eV": {"the_motion_of_all_that_left": 0.68, "the_motion_of_all_that_stayed": 2.13, "potential_energy": 1.93, "taken_up_by_friction": 0.19, "lost_by_the_total's_error": 0.06}, "some_steps": {"columns": ["fs", "the projectile's depth, Å", "its kinetic energy, eV", "its nearest atom, Å", "the slab's kinetic energy, eV", "the potential energy, eV"], "rows": [[1.2, -3.11, 5.04, "B 3.11", 0.0, -0.03], [9.2, -2.48, 5.06, "B 2.48", 0.0, -0.1], [17.3, -1.85, 4.85, "B 1.84", 0.04, 0.06], [26.8, -1.21, 1.2, "B 1.12", 0.68, 3.1], [50.7, -1.64, 0.78, "B 2.35", 2.36, 1.79], [70.4, -2.17, 0.76, "N 3.09", 1.94, 2.24], [112.4, null, null, null, 2.17, 1.99]]}}, "the_hardest_collision": {"about": "The step with the greatest force on the projectile, before anything had left. Its potential energy counts from the slab at rest and the projectile far away, and is a single point in each method on r²SCAN's structures.", "fs": 26.8, "depth_Å": -1.21, "nearest_atom": "B", "distance_Å": 1.12, "r²SCAN_force_eV_per_Å": 24.6, "the_projectile's_kinetic_energy_eV": 1.2, "potential_energy_eV": {"r²SCAN": 3.1, "r²SCAN+rVV10": 3.03, "PBEsol": 2.44, "RPBE": 3.43}, "the_methods'_spread": "0.99 eV, which is 20% of the impact's energy", "potential_energy_in_tests_eV": {"r²SCAN with a cutoff of 600 eV": 3.04}}, "starting_structure": {"about": "36 atoms at and beneath the first contact, relaxed in r²SCAN. All places are in Cartesian Å, with x and y from the aim, and z from the host's top. The line of flight crosses x = y = 0 at z = 0.00.", "cell": [[18.754, -10.828, 0.0], [0.0, 21.655, 0.0], [0.0, 0.0, 14.0]], "r²SCAN_gap_on_these_k-points_eV": 5.44, "atoms": ["B -0.09 -0.03 0.00", "N 1.16 -0.76 0.00", "N -0.09 1.41 0.00", "N -1.34 -0.76 0.00", "B 2.41 -0.03 0.00", "B 1.16 2.13 0.00", "B 1.16 -2.20 0.00", "B -1.34 2.13 0.00", "B -1.34 -2.20 0.00", "B -2.59 -0.03 0.00", "N 2.41 1.41 0.00", "N -0.09 -2.92 0.00", "N -2.59 1.41 0.00", "N 3.66 -0.76 0.00", "N 1.16 3.58 0.00", "N 2.41 -2.92 0.00", "N -1.34 3.58 0.00", "N -2.59 -2.92 0.00", "N -3.84 -0.76 0.00", "B 3.66 2.13 0.00", "B 3.66 -2.20 0.00", "B -0.09 4.30 0.00", "B -0.09 -4.36 0.00", "B -3.84 2.13 0.00", "B -3.84 -2.20 0.00", "B 4.91 -0.03 0.00", "B 2.41 4.30 0.00", "B 2.41 -4.36 0.00", "B -2.59 4.30 0.00", "B -2.59 -4.36 0.00", "B -5.10 -0.03 0.00", "N 4.91 1.41 0.00", "N 3.66 3.58 0.00", "N 1.16 -5.09 0.00", "N -3.84 3.58 0.00", "N -1.34 -5.09 0.00"]}, "run_times": ["r²SCAN relaxation in VASP (150 atoms): 1,069 s on 32 vCPUs (AMD EPYC).", "single points of a free atom or molecule in VASP, in several spin states (r²SCAN), 2 runs (1 atoms): 46 to 85 s each on 16 vCPUs (AMD EPYC).", "a leg of a r²SCAN trajectory in VASP, 5 runs (151 atoms): 3,150 to 7,918 s each on 32 vCPUs (AMD EPYC).", "single points in VASP (r²SCAN, r²SCAN+rVV10, PBEsol, RPBE), 2 runs (150 to 151 atoms): 364 to 834 s each on 32 vCPUs (AMD EPYC, Intel Xeon).", "single points of a free atom or molecule in VASP, in several spin states (r²SCAN, r²SCAN+rVV10, PBEsol, RPBE) (1 atoms): 234 s on 16 vCPUs (AMD EPYC).", "r²SCAN single point in VASP, with Bader's charges by critic2 (150 atoms): 297 s on 32 vCPUs (Intel Xeon).", "single point in VASP (r²SCAN), 2 runs (150 to 151 atoms): 419 to 1,216 s each on 32 vCPUs (AMD EPYC)."]}